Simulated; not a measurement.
{"property": "nucleation of a metal on a surface: a small cluster", "metal": "Ti", "atoms": 2, "substrate": "bare InP(110)", "series": ["Ti clusters on bare InP(110), by the number of atoms", "Clusters of 2 atoms on bare InP(110), by the metal", "Clusters of 2 Ti atoms, by the substrate"], "slab": "The slab was cut from the bulk crystal, with 5 atomic layers and a bare, relaxed back. The lowest 2 are held. Its cell has 60 atoms.", "method": "Plane-wave PAW DFT, with a dipole correction, a 2×2 k-mesh shifted off Γ and 0.03 eV of Gaussian smearing, from which the energies are extrapolated to none. r²SCAN+rVV10 (cutoff 450 eV) chose the structures. PBEsol (420 eV) and rev-vdW-DF2 (420 eV) relaxed those again wherever they give a value, with no wider search. All are on r²SCAN+rVV10's lattice. HSE06+D3(BJ) (420 eV) gives single points on r²SCAN+rVV10's structures. In the DFT code each final energy had a search for lower electronic states with collinear spins, which doesn't try every magnetic order. There is no spin–orbit, zero-point or thermal term, and no vibrations were calculated. The free atom is in each method's lowest state, which needn't be the real atom's.", "search": "The learned potentials PET-MAD-S v1.6.0 and PET-OMat-S v1.0.0 (with D3) and a third one relaxed 430 random, grown and altered starts, and any that split or came within 4.3 Å of its periodic image was dropped. r²SCAN+rVV10 at 450 eV on a 1×1 k-mesh shifted off Γ began to relax 8 of their low structures, and went on with 4, of which 2 had the full settings. A potential also chose some of the relaxations' steps, but every structure here ends on DFT's own forces (at most 0.06 eV/Å, or 0.08 in the other relaxed methods).", "definitions": "On the learned potentials most of this metal's clusters break bonds of this surface, so flat and heaped ones aren't compared. The energies are of the lowest structure that was met by relaxing clusters onto the surface, and include any reaction, so the binding against free atoms is only a lower bound. A positive binding is a gain.", "known_errors": "This method missed our own marks against measurements. In r²SCAN+rVV10, dimers' binding on metals had a median error of 47% (0.09 eV; always guessing the measured median gives 34%), too strong in 6 of 14, with the right sign in 10 of 11 changes over 0.1 eV. Lone atoms' binding, nearly all on metals, had a median error of 26% (0.53 eV; always guessing the measured median gives 15%), too strong in 21 of 26, with the right sign in 48 of 62 changes over 0.1 eV. Whether the flat cluster of six is the lower gave the observed wetting in 50 of 59 pairs, and wrongly said 'wets' in 9 and 'does not wet' in 0, while guessing that metals alone are wetted gets 50. No nitride, silica or passivated face was among these. A search of twice the effort from another seed, on 5 random pairs of this sort, ended over 0.1 eV lower for 3 of 10 structures and as much higher for 1 (by at most 0.6 eV, or 4% of that one's binding against free atoms).", "doubts": ["Some of these results are doubtful; see the notes after them."], "energies_eV": {"binding per atom, against lone adatoms": {"r²SCAN+rVV10": 0.08, "PBEsol": 0.46, "rev-vdW-DF2": 0.3, "HSE06+D3(BJ)": 0.01}, "energy per atom over the bulk metal": {"r²SCAN+rVV10": 0.48, "PBEsol": 0.41, "rev-vdW-DF2": 0.3}, "binding per atom, against free atoms": {"r²SCAN+rVV10": 4.4, "PBEsol": 5.41, "rev-vdW-DF2": 5.09, "HSE06+D3(BJ)": 4.21}}, "agreement_on_the_sign": {"binding per atom, against lone adatoms": "too close to tell, as a value is within 0.04 eV of zero"}, "structures_in_r²SCAN+rVV10": {"surface_cell_ang": [[12.49, 0.0], [0.0, 11.77]], "lowest": {"shape": "a line", "distances_between_neighbours_ang": [2.73], "each_atom's_nearest_in_the_slab_ang": ["P 2.33, P 2.45, P 2.48, P 2.55", "P 2.31, P 2.37, P 2.43"], "heights_over_the_clean_slab's_highest_atom_but_H_ang": [-1.02, -0.33], "slab_bonds_parted": {"In–P": 1}, "largest_move_of_a_slab_atom_but_H_ang": 1.38, "bader_charge_e": 2.66, "atoms'_Hirshfeld_moments_muB": [0.0, 0.0], "moment_of_the_cell_muB": 0.0, "highest_filled_and_lowest_empty_level_on_the_mesh_from_the_vacuum_eV": [-4.61, -3.91], "binding_within_the_cluster_lifted_off_and_frozen_eV": 1.3, "binding_of_that_frozen_cluster_to_the_slab_eV": 7.49, "distance_to_its_periodic_image_ang": 10.4, "atoms_from_its_middle_ang": ["Ti -1.04 0.82 -0.34", "Ti 1.04 -0.82 0.34"], "nearest_slab_atoms_ang": ["P -1.12 -1.14 1.12", "P 0.73 0.33 -1.78", "P 2.74 -2.45 0.60", "P -1.12 3.14 0.52", "P -3.25 0.38 -1.53", "In 1.40 1.88 0.84", "In 2.98 -1.15 -1.70", "In -3.50 2.34 0.18", "In -1.66 -1.90 -1.35"]}}, "states_in_HSE06+D3(BJ)": {"lowest": {"moment_of_the_cell_muB": 0.0, "highest_filled_and_lowest_empty_level_on_the_mesh_from_the_vacuum_eV": [-4.89, -3.71]}, "clean slab": {"band_edges_from_the_vacuum_on_a_2x2_mesh_through_Gamma_eV": [-5.6, -3.9]}}, "lone_adatom": {"binding_against_the_free_atom_eV": {"r²SCAN+rVV10": 4.32, "PBEsol": 4.95, "rev-vdW-DF2": 4.79, "HSE06+D3(BJ)": 4.21}, "in_r²SCAN+rVV10": {"each_atom's_nearest_in_the_slab_ang": ["P 2.44, P 2.44, P 2.48"], "heights_over_the_clean_slab's_highest_atom_but_H_ang": [-0.39], "slab_bonds_parted": {"In–P": 3}, "largest_move_of_a_slab_atom_but_H_ang": 3.28, "bader_charge_e": 1.32, "atoms'_Hirshfeld_moments_muB": [1.4], "moment_of_the_cell_muB": 2.0, "highest_filled_and_lowest_empty_level_on_the_mesh_from_the_vacuum_eV": [-4.35, -3.62]}}, "free_atom's_unpaired_electrons": {"r²SCAN+rVV10": 4.0, "PBEsol": 4.0, "rev-vdW-DF2": 3.5, "HSE06+D3(BJ)": 2.0}, "bulk_metal_cohesive_energy_eV": {"r²SCAN+rVV10": 4.87, "PBEsol": 5.82, "rev-vdW-DF2": 5.38}, "clean_slab_in_r²SCAN+rVV10": {"band_edges_from_the_vacuum_on_a_2x2_mesh_through_Gamma_eV": [-5.41, -4.07]}, "notes_on_the_results": {"doubts": ["An atom of the lowest cluster lies 1.0 Å below the slab's highest atom but H, and so in the surface or a hollow of it.", "On the learned potentials, bonds of the slab parted under 72% of the clusters of four that were let down on it. Such structures are many, so a lower one may well have been missed, for the lone adatom too.", "The program questioned the state or energy of the lowest cluster in HSE06+D3(BJ) (dispersion_reference_change)."]}, "run_times": ["relaxations with a learned potential, and not DFT, 3 runs (61 to 62 atoms): 8 to 12 s each on one shared H100.", "search for a cluster's structures on the learned potential PET-MAD-S v1.6.0, 2 runs (61 to 62 atoms): 284 to 746 s each on 8 vCPUs (AMD EPYC).", "search for a cluster's structures on the learned potential PET-OMat-S v1.0.0, 2 runs (61 to 62 atoms): 231 to 642 s each on 8 vCPUs (AMD EPYC).", "r²SCAN+rVV10 points of a first look at a cluster, in the DFT code, 10 runs (61 to 62 atoms): 119 to 524 s each on 8 vCPUs (AMD EPYC, AMD EPYC 9755, Intel Xeon).", "r²SCAN+rVV10 points of a first look at a cluster (first steps chosen on PET-MAD-S v1.6.0, corrected to them), in the DFT code, 4 runs (61 to 62 atoms): 173 to 359 s each on 8 vCPUs (AMD EPYC, AMD EPYC 9755, Intel Xeon).", "r²SCAN+rVV10 points of a first look at a cluster (first steps chosen on PET-OMat-S v1.0.0, corrected to them), in the DFT code, 2 runs (61 to 62 atoms): 235 to 263 s each on 8 vCPUs (AMD EPYC, AMD EPYC 9755).", "r²SCAN+rVV10 points that relax a cluster, in the DFT code, 3 runs (62 atoms): 23 to 2,134 s each on 8 vCPUs (AMD EPYC, AMD EPYC 9755).", "r²SCAN+rVV10 points that relax a cluster (first steps chosen on PET-OMat-S v1.0.0, corrected to them), in the DFT code, 2 runs (61 to 62 atoms): 63 to 210 s each on 8 vCPUs (AMD EPYC 9755, Intel Xeon).", "r²SCAN+rVV10 points that relax a cluster, with the search for lower states, in the DFT code, 2 runs (62 atoms): 332 to 1,602 s each on 16 vCPUs (AMD EPYC, Intel Xeon).", "PBEsol points that relax a cluster, with the search for lower states, in the DFT code (62 atoms): 184 s on 16 vCPUs (AMD EPYC 9755).", "rev-vdW-DF2 points that relax a cluster, with the search for lower states, in the DFT code (62 atoms): 133 s on 16 vCPUs (AMD EPYC).", "HSE06+D3(BJ) single point of a cluster on its slab, with the search for lower states, in the DFT code, 2 runs (61 to 62 atoms): 943 to 1,445 s each on 32 vCPUs (Intel Xeon).", "r²SCAN+rVV10 single points of a cluster lifted off its slab, with the search for lower states, in the DFT code (2 atoms): 260 s on 8 vCPUs (Intel Xeon).", "r²SCAN+rVV10 relaxation of a clean slab (60 atoms): 79 s on 16 vCPUs (AMD EPYC).", "test of whether clusters break a slab's bonds, on the learned potential PET-MAD-S v1.6.0 (64 atoms): 184 s on 4 vCPUs (AMD EPYC).", "test of whether clusters break a slab's bonds, on the learned potential PET-OMat-S v1.0.0 (64 atoms): 99 s on 4 vCPUs (Intel Xeon).", "drawing of a cluster's random starts, 5 runs (61 to 63 atoms): 3 to 4 s each on 4 vCPUs (AMD EPYC, Intel Xeon).", "r²SCAN+rVV10 points that relax a cluster, with the search for lower states (first steps chosen on PET-OMat-S v1.0.0, corrected to them), in the DFT code (61 atoms): 1,317 s on 16 vCPUs (Intel Xeon).", "PBEsol relaxation of a clean slab, 2 runs (60 atoms): 11 to 75 s each on 16 vCPUs (AMD EPYC).", "PBEsol points that relax a cluster, with the search for lower states (first steps chosen on PET-OMat-S v1.0.0, corrected to them), in the DFT code (61 atoms): 164 s on 16 vCPUs (Intel Xeon).", "rev-vdW-DF2 relaxation of a clean slab, 2 runs (60 atoms): 16 to 112 s each on 16 vCPUs (AMD EPYC).", "rev-vdW-DF2 points that relax a cluster, with the search for lower states (first steps chosen on PET-OMat-S v1.0.0, corrected to them), in the DFT code (61 atoms): 591 s on 16 vCPUs (Intel Xeon).", "r²SCAN+rVV10 single point of a clean slab, with the search for lower states, in the DFT code (60 atoms): 84 s on 16 vCPUs (AMD EPYC).", "r²SCAN+rVV10 states of a free atom in the DFT code (1 atoms): 146 s on 8 vCPUs (AMD EPYC).", "r²SCAN+rVV10 relaxation of a bulk metal in the DFT code (2 atoms): 12 s on 8 vCPUs (AMD EPYC).", "r²SCAN+rVV10 single point of a clean slab, for its band edges, in the DFT code (60 atoms): 10 s on one H200.", "PBEsol single point of a clean slab, with the search for lower states, in the DFT code (60 atoms): 40 s on 16 vCPUs (AMD EPYC).", "PBEsol states of a free atom in the DFT code (1 atoms): 24 s on 8 vCPUs (AMD EPYC).", "PBEsol relaxation of a bulk metal in the DFT code (2 atoms): 9 s on 8 vCPUs (AMD EPYC).", "rev-vdW-DF2 single point of a clean slab, with the search for lower states, in the DFT code (60 atoms): 50 s on 16 vCPUs (AMD EPYC).", "rev-vdW-DF2 states of a free atom in the DFT code (1 atoms): 72 s on 8 vCPUs (AMD EPYC).", "rev-vdW-DF2 relaxation of a bulk metal in the DFT code (2 atoms): 9 s on 8 vCPUs (AMD EPYC).", "HSE06+D3(BJ) single point of a clean slab, with the search for lower states, in the DFT code (60 atoms): 35 s on one H200.", "HSE06+D3(BJ) states of a free atom in the DFT code (1 atoms): 34 s on 8 vCPUs (AMD EPYC).", "HSE06+D3(BJ) single point of a clean slab, for its band edges, in the DFT code (60 atoms): 12 s on one H200."]}